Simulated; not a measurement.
{"property": "local vibrational modes of a defect", "host": "silicon", "formula": "Si", "defect": "an interstitial H paired with an interstitial H", "symbol": "H_i–H_i", "charge": "0", "space_group_of_the_host": "Fd-3m", "series": ["Local modes of an interstitial H paired with another defect, in silicon", "Local modes of H_i–H_i in silicon, by charge", "Local modes of H_i–H_i(0) across hosts"], "method": "Every value is calculated by DFT, and not measured, in the plane-wave PAW program VASP 6.6.1, and is in the meta-GGA r²SCAN unless it's under another method's name. The cell has 216 sites, on the lattice of r²SCAN in our DFT code, with one mean-value k-point, a cutoff of 500 eV and the PAW files H_GW and Si. Each run began with a rough one in PBEsol. The form and spin that it starts from were the lowest at this charge in HSE06, in a search of many sites, shapes and spins in our DFT code, on an earlier build, in which this charge is stable for some Fermi levels. That leaves out states whose carrier spreads into the host's bands. Such a search misses a lower form in about 4% of cases. r²SCAN relaxed that start, and moved each light atom (H#2 and H#1) by ±0.02 Å along three axes. The other force constants began as the perfect supercell's in r²SCAN, with guessed springs for new bonds. Those that a local mode needs were then calculated, by further moves along it, until at least 95% of it lay along calculated moves. That analysis is by our own code. To compare methods, r²SCAN, the screened hybrid HSE06 and the GGAs PBEsol and RPBE were each set to relax the defect in a cell of 64 sites with one k-point, and to move it there along the highest of those modes, up to three (only the highest of a degenerate set), allowing for a small change in their shape. All keep that one lattice. Each method's own would change its values. A stretch's anharmonic levels solve Schrödinger's equation on r²SCAN's curve along that mode alone. That leaves out its coupling to bends, rotation and the neighbours' own motion, which matters most for H between two atoms or in a strong hydrogen bond. There is no dispersion term, spin–orbit coupling, temperature or zero-point expansion of the lattice.", "lab_check": "For modes of H, r²SCAN passed a check against 43 measured lines, mostly stretches, in Si, Ge, III–V and II–VI compounds and oxides. Taking the anharmonic fundamental where one is given, it was 3.3% off on average and 12% at worst, and its changes between defects in one host were 15% off, with the right sign in all 61 that were over 3%. Ten of those stretches have only a harmonic value, which was 5% too high on average. With the same anharmonic shifts, HSE06 was about 4% off (mostly too high), PBEsol 6% (mostly too low) and RPBE 3%. Over both H and heavier atoms, 45 isotope shifts were 4.6% off. Most of the measured lines were read in abstracts, reviews and tables, and no mode in a gap of the host's bands was among them.", "known_error": "In four defects in silicon, a 2×2×2 k-mesh changed the local modes in this cell by at most 1.3%. But it changed the two of H beside Pt by 6% and 25%, and H beside Ag didn't converge on it, so a defect with a deep level and a soft bond can be much further off. Harder PAW files at 950 eV changed 115 defects' modes by 0.5% on average and 7% at most. Moving every atom changed three defects' by at most 0.2%. A mode near a band's edge can count as local in one cell and not in another, and one can be missed if it's weakly localised, above all in a gap, or if it lies mostly on a displaced neighbour. Under 1,000 cm⁻¹ HSE06's values, which come from its forces, are now and then rough. ", "definitions": "A local mode here lies outside the perfect crystal's phonon bands (over 1% above their top, or in a gap and 2.5% clear of them), and has at least 30% of its kinetic energy on the light atoms and their neighbours. The defect's other atoms may have modes of their own, which are given apart, and only where they were calculated and lie over 2% above the bands. The point group is that of the atoms within about 3 Å of the defect, to 0.05 Å. Modes that it makes degenerate are given as one, at their mean, since the cell's shape and its k-points can split them, and can lower the point group too. Wavenumbers are harmonic unless they're called anharmonic, and are for each element's commonest isotope. Whether a mode shows in infrared absorption or Raman scattering isn't calculated. A light atom's force constants and own wavenumbers are with every other atom held, along its three principal axes, and aren't lines of a spectrum. Its quartiles are those of the wavenumbers among which its kinetic energy along that axis is shared once all atoms move. Inside the host's bands these are rough, since they rest mostly on the perfect crystal's force constants, and are no sharp lines. A small v is a vacancy.", "structure_in_r²SCAN": {"shape": "One H lies between the sites, with 1 H at 0.77 Å and 3 Si at 2.17 to 2.36 Å. One H lies between the sites, with 1 H at 0.77 Å and 4 Si at 2.20 to 2.61 Å. Those two atoms are 0.77 Å apart.", "point_group": "within 0.15 Å of D2d", "atoms_Å": {"H#1": "0.000 0.000 0.000", "H#2": "-0.762 0.052 -0.047"}, "largest_force_left_eV/Å": 0.007}, "electrons_in_r²SCAN": {"net_spin_μB": 0, "least_gap_within_one_spin_at_the_k_point_eV": 1.11, "energies_of_other_net_spins_above_it_unrelaxed_with_64_sites_and_one_k_point_eV": {"2 μB": 1.31}}, "top_of_the_host's_phonon_bands_in_r²SCAN": "519 cm⁻¹, from the force constants of a perfect cell of 216 sites.", "local_modes": [{"r²SCAN_wavenumber_cm⁻¹": 3787, "degeneracy": 1, "lies": "629% above the host's phonon bands", "motion": "It mainly stretches H#1–H#2.", "shares_of_its_kinetic_energy": {"H#1": 0.5, "H#2": 0.5}, "moves_for_a_longest_of_1": {"H#1": "1.00 -0.07 0.06", "H#2": "-1.00 0.07 -0.06"}, "changes_of_bonds_with_those_moves": {"H#1–H#2": 2.0}, "direction_of_H#2's_move": "5° from a ⟨100⟩ direction", "isotopes_in_r²SCAN": [{"change": "D in place of H at H#2 and H#1", "wavenumber_cm⁻¹": 2679, "shift_cm⁻¹": -1108.1, "ratio_of_H's_to_D's": 1.414}], "anharmonic_in_r²SCAN": {"fundamental_cm⁻¹": 3427, "change_from_the_harmonic_%": -9.5, "first_overtone_cm⁻¹": 6469, "fundamental_with_D_cm⁻¹": 2502, "ratio_of_H's_to_D's": 1.37, "change_in_H#1–H#2_in_Å_and_energy_in_eV": ["-0.338 4.212", "-0.169 0.595", "0.000 0.000", "0.169 0.258", "0.338 0.719", "0.508 1.150", "0.677 1.492", "0.846 1.749"]}, "by_method_with_64_sites_and_one_k_point_cm⁻¹": {"r²SCAN": 3786, "HSE06": 3853, "PBEsol": 3452, "RPBE": 3679}, "methods'_range_as_%_of_their_mean": 10.9}, {"r²SCAN_wavenumber_cm⁻¹": 727, "degeneracy": 1, "lies": "40% above the host's phonon bands", "motion": "The H₂ molecule mainly rattles as a whole.", "shares_of_its_kinetic_energy": {"H#1": 0.53, "H#2": 0.43}, "moves_for_a_longest_of_1": {"H#1": "0.14 -0.94 0.32", "H#2": "0.15 -0.89 0.06"}, "direction_of_H#1's_move": "20° from a ⟨100⟩ direction", "isotopes_in_r²SCAN": [{"change": "D in place of H at H#2 and H#1", "wavenumber_cm⁻¹": 533, "shift_cm⁻¹": -194.0, "ratio_of_H's_to_D's": 1.364}], "by_method_with_64_sites_and_one_k_point_cm⁻¹": {"r²SCAN": 758, "HSE06": 758, "PBEsol": 723, "RPBE": 737}, "methods'_range_as_%_of_their_mean": 4.8}, {"r²SCAN_wavenumber_cm⁻¹": 722, "degeneracy": 1, "lies": "39% above the host's phonon bands", "motion": "The H₂ molecule mainly rattles as a whole.", "shares_of_its_kinetic_energy": {"H#2": 0.53, "H#1": 0.44}, "moves_for_a_longest_of_1": {"H#1": "0.08 0.07 0.90", "H#2": "0.09 0.34 0.94"}, "direction_of_H#2's_move": "20° from a ⟨100⟩ direction", "isotopes_in_r²SCAN": [{"change": "D in place of H at H#2 and H#1", "no_value": "It then mixes with other modes, or no longer counts as local."}], "by_method_with_64_sites_and_one_k_point_cm⁻¹": {"r²SCAN": 739, "HSE06": 776, "PBEsol": 744, "RPBE": 749}, "methods'_range_as_%_of_their_mean": 4.9}, {"r²SCAN_wavenumber_cm⁻¹": 662, "degeneracy": 1, "lies": "28% above the host's phonon bands", "motion": "The H₂ molecule mainly rattles as a whole.", "shares_of_its_kinetic_energy": {"H#1": 0.47, "H#2": 0.46}, "moves_for_a_longest_of_1": {"H#1": "-0.98 -0.14 0.13", "H#2": "-0.98 -0.13 0.11"}, "direction_of_H#1's_move": "11° from a ⟨100⟩ direction", "isotopes_in_r²SCAN": [{"change": "D in place of H at H#2 and H#1", "no_value": "It then mixes with other modes, or no longer counts as local."}]}], "light_atoms_in_r²SCAN": [{"atom": "H#2", "neighbours_Å": {"H#1": 0.766}, "principal_axes": [{"axis": "-1.00 0.07 -0.06", "force_constant_eV/Å²": 27.4, "own_wavenumber_cm⁻¹": 2717}, {"axis": "0.01 0.74 0.67", "force_constant_eV/Å²": 1.28, "own_wavenumber_cm⁻¹": 587}, {"axis": "0.09 0.67 -0.74", "force_constant_eV/Å²": 0.84, "own_wavenumber_cm⁻¹": 477}], "harmonic_zero_point_energy_saved_by_D_meV": 56}, {"atom": "H#1", "neighbours_Å": {"H#2": 0.766}, "principal_axes": [{"axis": "-1.00 0.07 -0.06", "force_constant_eV/Å²": 27.4, "own_wavenumber_cm⁻¹": 2717}, {"axis": "0.09 0.70 -0.71", "force_constant_eV/Å²": 1.29, "own_wavenumber_cm⁻¹": 591}, {"axis": "0.01 0.71 0.70", "force_constant_eV/Å²": 0.83, "own_wavenumber_cm⁻¹": 472}], "harmonic_zero_point_energy_saved_by_D_meV": 56}], "bonds_by_method_with_64_sites_and_one_k_point_Å": {"H#1–H#2": {"r²SCAN": 0.767, "HSE06": 0.768, "PBEsol": 0.802, "RPBE": 0.776}}, "host_crystal": {"primitive_cell_Å": ["0.0000 2.7221 -2.7221", "-2.7221 -2.7221 0.0000", "0.0000 2.7221 2.7221"], "supercell_matrices": {"216 sites": [[-3, -6, -3], [-3, 0, 3], [-3, 0, -3]], "64 sites": [[-2, -4, -2], [-2, 0, 2], [-2, 0, -2]]}}, "run_times": ["r²SCAN relaxation, force constants and local modes, in VASP, in the main cell (218 atoms): 4,619 s on 32 vCPUs (AMD EPYC).", "r²SCAN relaxation and displacements, in VASP, in the small cell (66 atoms): 363 s on 16 vCPUs (AMD EPYC).", "HSE06 relaxation and displacements, in VASP, in the small cell (66 atoms): 398 s on 16 vCPUs (Intel Xeon).", "PBEsol relaxation and displacements, in VASP, in the small cell (66 atoms): 108 s on 16 vCPUs (AMD EPYC).", "RPBE relaxation and displacements, in VASP, in the small cell (66 atoms): 197 s on 16 vCPUs (Intel Xeon).", "r²SCAN single point at another spin, in VASP, in the small cell (66 atoms): 43 s on 16 vCPUs (AMD EPYC)."]}